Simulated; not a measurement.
{"formula": "Sc3CoGa5", "space_group": "P-62m", "property": "Bader charges", "method": {"name": "r²SCAN, with Bader's analysis of the density", "program": "our DFT code", "known_error": "In our tests on over 100 crystals, our DFT code's and VASP's mean charges of an element differed by 0.01 e in the median, and by about 0.3 e at most, in perchlorates, where our DFT code's match a calculation with all the electrons."}, "notes": ["Sites are numbered by element in the order of the structure's list, and are given only where an element's atoms differ by 0.05 e or more.", "A Bader charge is not an oxidation state: in a salt it's usually smaller, and in an alloy it also counts how the atoms share the space.", "Our own script averages the atoms' charges, and gives any maximum of the density on a bond between two like atoms of a non-metal or metalloid to those atoms.", "Electrons between the atoms, as in an electride, count as an atom's unless the density has a maximum there."], "caution": "The crystal's structure or ground state is in some doubt; see the notes after the results.", "values": {"mean_charges_e": {"Sc": 1.51, "Co": -0.93, "Ga": -0.72}, "charges_of_unlike_sites_e": {"Ga1": -1.27, "Ga2": -0.35}, "mean_basin_volumes_Å3": {"Sc": 11.6, "Co": 16.5, "Ga": 19.8}}, "structure": {"cell": {"a": 6.574, "c": 4.014}, "sites": [["Sc", "3f", 0.403, 0, 0], ["Co", "1a", 0, 0, 0], ["Ga", "2d", "1/3", "2/3", 0.5], ["Ga", "3g", 0.7636, 0, 0.5]], "relaxed_in": "r²SCAN", "starting_structure": "a guess, made by putting other elements into another crystal's structure, and relaxing or resizing it with learned potentials"}, "ground_state": {"method": "r²SCAN", "program": "our DFT code", "energy_above_hull_meV_per_atom": 0, "magnetic_order": "none"}, "notes_on_the_results": {"notes": ["The remaining notes are on the crystal's structure and ground state.", "Learned potentials relaxed some other structures of this formula and put them higher, and DFT didn't calculate them, so one may still be lower."]}, "run_times": {"this_property": ["Our DFT code, r²SCAN single point with Bader charges (9 atoms, 768 k-points): 40 s on 4 vCPUs (AMD EPYC)."]}}